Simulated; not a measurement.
{"reaction": "TaH3(CH3O)2 + AlH3 → TaH4(CH3O) + AlH2(CH3O)", "what": "Exchange of ligands in the gas: CH3O on Ta changes places with H on the Al of AlH3.", "about": "One reaction of two uncharged molecules in the gas. The first is a precursor for atomic layer or chemical vapour deposition, a fragment of one or the product of its earlier exchanges, and the other a co-reactant, etchant, by-product or radical that it may meet. Such reactions run where doses overlap, and are only analogues of those on a surface. The reaction was listed by rule, so the same pair may react faster in another way, and its molecules may never have been made. Each is taken as a monomer, though some, such as BH3 and many of Al's, dimerise. Formulas show which atoms are joined, and no multiple bonds.", "method": {"program": "PySCF 2.15.1, in Gaussian basis sets with density fitting. Elements beyond Kr have scalar-relativistic core potentials, and lighter ones no relativity.", "search": "The learned potential OrbMol-v2 searched each molecule's shapes, conformers and spins. It sought the path from random guesses with the bonds half made, and by drawing the free molecules together, and followed each saddle down on both sides. Isomers of one complex are taken to interconvert freely.", "structures": "The lowest few forms of each molecule and the lowest path's saddles were relaxed in ωB97X-D3(BJ), in def2-TZVP with def2-SVP on C and H. So were that path's intermediates, and the reactants' complex and the deepest one where the potential binds them by over 34 kJ/mol, in one whole spin. That functional also gave the harmonic vibrations (by finite differences), the dipoles, the Mayer bond orders and the Hirshfeld charges, whose free atoms are spherical, spin-restricted Hartree–Fock ones.", "energies": "Single points on those structures in def2-TZVPD, with no counterpoise correction. ωB97M-V is the main method, and each molecule has the spin that is lowest in it. Open shells are unrestricted, and so is a singlet saddle, pair's complex or molecule with a partly filled d shell, where ωB97X-D3(BJ) finds that lower. Those states were tested for stability only in that functional, from which the others start. The d⁰ molecules of Cr, Ru and Os were tested too, unless a doubt says otherwise, but are taken as open shells only where all four functionals prefer that by 8 kJ/mol or more, since exact exchange favours it. Other singlet molecules are restricted and untested. r²SCAN has no exact exchange, and usually puts barriers too low. Spin–orbit coupling is left out, but for the levels of free O, OH and halogen atoms, which are from separate first-order PBE0 runs in our DFT code.", "CCSD(T)": "On restricted Hartree–Fock orbitals with a frozen core, in def2-TZVPP, plus MP2's change on going to def2-QZVPP. It isn't extrapolated to a complete basis. Transition metals' outer s and p shells, and the d shells of Ga to Br and In to I, are correlated in these valence bases with no counterpoise correction, which overbinds their saddles and complexes (by up to 26 kJ/mol, or 39%, in a few tests in MP2).", "thermal_terms": "Ideal gases at 1 bar, of rigid rotors with unscaled harmonic vibrations, each in one conformer. The entropy of modes under about 100 cm⁻¹ is damped by Grimme's formula. All the methods share these terms.", "rates": "Transition-state theory from the free reactants over each saddle, with Eckart's tunnelling. That is in series with their meeting, as hard spheres 5 Å across, and with the products' parting, by detailed balance with such a meeting (or for a single product, with its falling apart at kT/h). They're forward rates, in the limit of high pressure, with any complex in a steady state. An error of 10 kJ/mol changes one eightfold at 300 °C. The shared entropies' error can be tenfold too, and isn't in the spread."}, "known_errors": ["Against measurements on small molecules, ωB97M-V missed three of our five marks. Its reaction enthalpies are off by 7 kJ/mol on average (8%) in 27 cases with no transition metal, which passed, and by 20 (24%) in 14 with one, which missed. Its 16 rates of abstraction are off threefold on average, which passed. Its 12 other rates are off twentyfold, and their changes between like cases by 106%, which missed. The worst are its only two of transition metals: Ti(NMe2)4 with NH3 is ten million times too slow, for no known reason, and Fe(CO)4 with H2, which changes spin, 20,000 times too fast. Its 20 activation energies are off by 7 kJ/mol (42%), which missed. In that order CCSD(T), which lacks that Ti case, is off by 6%, 16%, elevenfold, eightfold and 21%. Four more cases have no calculated rate. Nearly all the rates are of silanes and germanes, and none is of Mo, W, Ru, Rh or Ir, nor of an exchange between centres, a silylation, an addition to an oxo or a transfer of O.", "In 47 random cases with a rate, most of them small, a separate search from other random starts gave one over ten times higher in 1 (2%), by 300,000 times, and over ten times lower in 2.", "DFT refines only the potential's lowest saddle for a stage, unless that fails. "], "molecules": {"TaH3(CH3O)2": {"spin": "singlet", "reacting_bonds": ["Ta–O 1.86 Å, order 1.14"], "charges_e": ["Ta +0.59"], "dipole_D": 4.56, "symmetry_number": 2}, "AlH3": {"spin": "singlet", "reacting_bonds": ["Al–H 1.59 Å, order 0.95"], "charges_e": ["Al +0.49"], "dipole_D": 0.0, "symmetry_number": 6}, "TaH4(CH3O)": {"spin": "singlet", "reacting_bonds": ["Ta–H 1.75 Å, order 0.97"], "charges_e": ["Ta +0.60"], "dipole_D": 2.88, "symmetry_number": 1}, "AlH2(CH3O)": {"spin": "singlet", "reacting_bonds": ["Al–O 1.69 Å, order 1.17"], "charges_e": ["Al +0.56"], "dipole_D": 1.04, "symmetry_number": 1}}, "reaction_enthalpy_at_298_K_kJ_mol": {"ωB97M-V": 70.9, "PW6B95-D3(BJ)": 72.9, "PBE0-D3(BJ)": 72.0, "r²SCAN-D4": 70.3, "CCSD(T)": 79.0, "range": "8.7 kJ/mol, 12% of their mean size", "signs": "agree"}, "of_which_zero_point_kJ_mol": 3.1, "reaction_entropy_at_298_K_J_mol_K": 21.8, "ωB97M-V_reaction_free_energy_at_1_bar_kJ_mol": {"100 °C": 61.9, "200 °C": 58.4, "300 °C": 54.7, "400 °C": 50.9}, "paths": [{"whole_spin": "singlet", "tries": 88, "path": "The lowest found. A lower one may exist.", "stages": [{"saddle_between": "the reactants' complex and the products' complex, by descents in DFT", "imaginary_mode_cm-1": "273i", "enthalpy_over_the_free_reactants_at_298_K_kJ_mol": {"ωB97M-V": -75.8, "PW6B95-D3(BJ)": -89.9, "PBE0-D3(BJ)": -87.6, "r²SCAN-D4": -91.6, "CCSD(T)": -80.7, "range": "15.8 kJ/mol, 19% of their mean size", "signs": "agree"}, "of_which_zero_point_kJ_mol": 15.5, "entropy_at_298_K_J_mol_K": -171.3, "parting": ["Ta–O 1.92 Å, order 0.90", "Al–H 1.71 Å, order 0.52"], "forming": ["Ta–H 1.98 Å, order 0.42", "Al–O 2.30 Å, order 0.24"], "other_bonds_between_the_two": ["Ta–Al 2.76 Å, order 0.35", "H–Al 1.89 Å, order 0.30"], "charge_on_the_first_reactants_atoms_e": 0.09, "structure_Å": "Ta 0.00 0.00 0.00; C -1.13 2.51 1.72; H -0.63 3.41 1.32; H -2.22 2.65 1.69; H -0.81 2.37 2.77; O -0.78 1.38 0.96; C 2.71 -1.61 -0.79; H 2.74 -2.35 -1.60; H 2.80 -2.12 0.18; H 3.54 -0.90 -0.92; O 1.48 -0.92 -0.82; H -1.35 -1.09 -0.20; H 0.24 -1.10 1.40; H -0.65 -0.14 -1.71; Al 0.92 0.49 -2.55; H 0.80 1.43 -1.12; H 2.46 0.29 -2.91; H 0.02 0.91 -3.80"}], "lowest_complexes_found": [{"what": "the reactants' complex", "enthalpy_over_the_free_reactants_at_298_K_kJ_mol": {"ωB97M-V": -160.3, "PW6B95-D3(BJ)": -171.3, "PBE0-D3(BJ)": -170.5, "r²SCAN-D4": -172.9, "range": "12.6 kJ/mol, 7% of their mean size", "signs": "agree"}, "entropy_at_298_K_J_mol_K": -165.8, "parting": ["Ta–O 1.86 Å, order 1.19", "Al–H 1.69 Å, order 0.48"], "forming": ["Ta–H 1.94 Å, order 0.45", "Al–O 4.14 Å, order 0.00"], "other_bonds_between_the_two": ["Ta–Al 2.80 Å, order 0.45", "H–Al 1.69 Å, order 0.48"], "charge_on_the_first_reactants_atoms_e": 0.13}, {"what": "the products' complex", "enthalpy_over_the_free_reactants_at_298_K_kJ_mol": {"ωB97M-V": -144.0, "PW6B95-D3(BJ)": -146.6, "PBE0-D3(BJ)": -147.6, "r²SCAN-D4": -150.5, "range": "6.5 kJ/mol, 4% of their mean size", "signs": "agree"}, "entropy_at_298_K_J_mol_K": -160.3, "parting": ["Ta–O 2.05 Å, order 0.61", "Al–H 1.68 Å, order 0.57"], "forming": ["Ta–H 2.00 Å, order 0.37", "Al–O 1.85 Å, order 0.61"], "other_bonds_between_the_two": ["Ta–Al 2.95 Å, order 0.19"], "charge_on_the_first_reactants_atoms_e": 0.08}]}], "rates": {"°C": [100, 200, 300, 400], "log10_rate_constant_cm3_per_molecule_and_s": {"ωB97M-V": [-18.2, -15.9, -14.4, -13.3], "PW6B95-D3(BJ)": [-18.4, -16.1, -14.6, -13.5], "PBE0-D3(BJ)": [-18.3, -16.0, -14.5, -13.4], "r²SCAN-D4": [-18.1, -15.8, -14.3, -13.3], "CCSD(T)": [-19.3, -16.8, -15.1, -13.9], "range": [1.2, 1.0, 0.8, 0.6]}, "ωB97M-V_log10_chance_per_collision": [-8.8, -6.6, -5.1, -4.1], "ωB97M-V_limited_at_300_°C_by": "the products' parting, so this is only a ceiling, and the need to line up can make the real rate far lower", "ωB97M-V_tunnelling_factor_at_the_highest_saddle": [1.0, 1.0, 1.0, 1.0]}, "doubts": ["Some of these results are doubtful; see the notes after them."], "notes_on_the_results": {"doubts": ["Its highest saddle lies below the free reactants in electronic energy, where transition-state theory overstates the rate. No barrier was sought on the way into the complex before it.", "At 100 °C and 1 bar a complex's free energy in ωB97M-V is 98 kJ/mol under both the free reactants' and the products'. So once collisions have cooled it the pair can be held there, and the products may come far more slowly than this rate, which counts only free reactants."]}, "run_times": ["search over shapes, conformers and spins, with the learned potential OrbMol-v2, 4 runs (4 to 14 atoms): 13 to 36 s each on 4 vCPUs (AMD EPYC, Intel Xeon).", "ωB97X-D3(BJ) relaxations and vibrations, and single points in four functionals, in PySCF, 3 runs (10 to 14 atoms): 307 to 468 s each on 8 vCPUs (AMD EPYC).", "search for forms with the ligands in other places, with the learned potential OrbMol-v2, 2 runs (10 to 14 atoms): 38 to 40 s each on 4 vCPUs (AMD EPYC).", "ωB97X-D3(BJ) relaxations and vibrations, and single points in four functionals, in PySCF, 3 runs (4 to 10 atoms): 15 to 404 s each on 4 vCPUs (AMD EPYC, Intel Xeon).", "search for a reaction's path, with the learned potential OrbMol-v2 (18 atoms): 475 s on 16 vCPUs (AMD EPYC).", "ωB97X-D3(BJ) saddle search and vibrations, and single points in four functionals, in PySCF (18 atoms): 1,307 s on 8 vCPUs (AMD EPYC).", "ωB97X-D3(BJ) relaxation of a complex, its vibrations, and single points in four functionals, in PySCF, 2 runs (18 atoms): 1,632 to 1,945 s each on 8 vCPUs (AMD EPYC, Intel Xeon).", "CCSD(T) in a triple-zeta basis, and MP2 in that and a quadruple-zeta one, in PySCF, 2 runs (14 to 18 atoms): 918 to 3,864 s each on 16 vCPUs (AMD EPYC, Intel Xeon).", "CCSD(T) in a triple-zeta basis, and MP2 in that and a quadruple-zeta one, in PySCF, 2 runs (4 to 8 atoms): 7 to 126 s each on 4 vCPUs (AMD EPYC, Intel Xeon).", "CCSD(T) in a triple-zeta basis, and MP2 in that and a quadruple-zeta one, in PySCF (10 atoms): 529 s on 8 vCPUs (AMD EPYC)."]}